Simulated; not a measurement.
{"title": "Diffusion of Zn through Ta₂AlC, as an interstitial", "series": ["Guests in Ta₂AlC, between the sites", "Zn in conducting carbides, between the sites"], "method": "Plane-wave PAW DFT in our DFT code, in a neutral periodic cell of the ideal crystal, of fixed size, at 0 K, with no zero-point energy or spin–orbit coupling. The learned potential PET-OMat-S 1.0 proposed starting structures, and gives none of the values. r²SCAN relaxed them with quicker settings: a 2×2×2 k-mesh, a smearing of 0.2 eV, coarser grids, larger cores for a host's late metals, and plane waves that fade out around 390 eV. r²SCAN's energies are single points at those structures, on a 6×6×5 mesh (interpolated from a coarser one) with that cutoff at 390 eV and a search for lower electronic and magnetic states, and are extrapolated from a smearing of 0.1 eV to none. PBEsol, RPBE and optB86b-vdW gave single points on the coarse mesh, with spin only where r²SCAN has moments and with those structures stretched to each one's own lattice, and take r²SCAN's correction for the mesh. Tantalum has 13 valence electrons.", "search": "The potential found 14 forms and tried 43 paths between them. r²SCAN then made 18 relaxations, screened the saddles that could matter by single points, and made 16 climbing-image elastic bands, from bent starts. No saddle's vibrations were calculated. The search lets the guest push out a host atom that stays near, but adds no other defect to the ideal crystal. This is diffusion through the perfect lattice, while in a real film grain boundaries are often much faster.", "definitions": "The migration barrier is the highest saddle of the lowest path found on which the guest can travel without end, over the defect's lowest form. The highest saddle over the guest's own element is the solution energy plus the barrier. The guest comes from hexagonal close-packed Zn. The host's formation energy takes its carbon from diamond. A relaxation volume is by how much the defect would swell the crystal at a fixed shape (which the bulk modulus also assumes), and directions are on the conventional cell's three axes.", "known_errors": "Interstitials' barriers in compounds haven't been checked against measurements. In tests, a final mesh 1.6 times as dense moved 9 barriers by 0.01 eV on average (0.4% of their size, and 0.03 eV at most), and 21 vacancies' formation energies by 0.03 eV on average (1.4% of their size, and 0.13 eV at most). Cells of twice the size moved 14 barriers by 0.09 eV on average (3.0% of their size, and 0.39 eV at most), and 12 vacancies' formation energies by 0.07 eV on average (2.3% of their size, and 0.29 eV at most). VASP in our DFT code's place moved 7 barriers by 0.01 eV on average (0.3% of their size, and 0.02 eV at most), and 4 vacancies' formation energies by 0.01 eV on average (0.3% of their size, and 0.02 eV at most). The search can miss a lower path or form. Of 53 routes that a test searched again, twice as hard and with other potentials, 4 ended with a saddle or a resting form over 0.1 eV lower, and 2 with one that much higher, by up to 23% of the barrier. ", "host": {"name": "Ta₂AlC", "structure": "layered MAX phase", "space_group": "P6_3/mmc (194)", "r²SCAN lattice constants, Å": [3.076, 3.076, 13.93], "r²SCAN bulk modulus, GPa": 205, "supercell": "128 sites, at least 12.3 Å from their images", "formation energy, eV per atom": {"r²SCAN": -0.62, "PBEsol": -0.58, "RPBE": -0.56, "optB86b-vdW": -0.57}}, "values": {"migration barrier, eV": {"r²SCAN": 0.54, "PBEsol": 0.53, "RPBE": 0.44, "optB86b-vdW": 0.49}, "solution energy, eV": {"r²SCAN": 1.45, "PBEsol": 1.38, "RPBE": 1.59, "optB86b-vdW": 1.42}, "highest saddle over the guest's own element, eV": {"r²SCAN": 1.99, "PBEsol": 1.92, "RPBE": 2.03, "optB86b-vdW": 1.91}, "directions": "That barrier is for travel within the (0 0 1) plane or any equivalent.", "migration barrier in all three dimensions (an upper bound), eV": {"r²SCAN": 8.71, "PBEsol": 8.71, "RPBE": 8.34, "optB86b-vdW": 8.52}, "agreement": "r²SCAN, PBEsol, RPBE and optB86b-vdW put the migration barrier from 0.44 to 0.54 eV, a spread of 19% of r²SCAN's value."}, "rates": {"about": "Each is log₁₀ of a rate in s⁻¹, as ν exp(−E/kT) with that functional's energy. ν is 2.1 THz, the frequency in a sine-shaped well of the limiting hop's r²SCAN height, length and mass. That leaves out the entropy and the number of equivalent hops, which can add two or more decades, and an error of 0.1 eV is 0.75 decades at 400 °C.", "one interstitial's passages over the highest saddle": {"100 °C": {"r²SCAN": 5.0, "PBEsol": 5.1, "RPBE": 6.4, "optB86b-vdW": 5.7}, "400 °C": {"r²SCAN": 8.3, "PBEsol": 8.3, "RPBE": 9.0, "optB86b-vdW": 8.6}, "800 °C": {"r²SCAN": 9.8, "PBEsol": 9.8, "RPBE": 10.3, "optB86b-vdW": 10.0}}}, "the lowest form, in r²SCAN": {"form": "The guest lies off the sites, 1.76 Å from the nearest.", "guest's nearest atoms' distances, Å": {"Al": [2.27, 2.28, 2.28], "Ta": [2.8, 2.8, 2.8, 2.8, 2.8, 2.8]}, "guest's moment, μB": 0.0, "relaxation volume, Å³": 9.8, "atoms around the guest (x y z from it, Å)": "Al 0.00 -2.27 0.00; Al -1.95 1.18 0.00; Al 1.95 1.18 0.00; Ta -1.53 -0.88 2.17; Ta -1.53 -0.88 -2.17; Ta 1.53 -0.88 2.17; Ta 1.53 -0.88 -2.17; Ta 0.00 1.78 2.17; Ta 0.00 1.78 -2.17; C 0.00 0.02 3.45; C 0.00 0.02 -3.45"}, "the highest saddle, in r²SCAN": {"on a hop in which": "the guest moves 3.08 Å", "guest's nearest atoms' distances, Å": {"Al": [2.27, 2.58, 2.64], "Ta": [2.58, 2.58]}, "guest's moment, μB": 0.0, "relaxation volume, Å³": 10.8, "atoms around the guest (x y z from it, Å)": "Al 2.01 1.07 0.00; Al -2.57 0.23 0.00; Ta -0.98 -0.67 -2.29; Ta -0.98 -0.67 2.29; Al -0.97 -2.46 0.00; Ta 0.60 2.03 -2.18; Ta 0.60 2.03 2.18; Al -1.01 2.94 0.00; Ta 2.14 -0.64 -2.18; Ta 2.14 -0.64 2.18; Al 2.12 -2.52 0.00"}, "path": {"about": "Energies here are r²SCAN's with the quicker settings, over form A, which is the lowest with the final ones. These hops can be repeated without end, and each round advances the guest by 3.08 Å along [0 1 0] on average.", "forms": {"A": {"energy, eV": 0.0, "form": "The guest lies off the sites, 1.76 Å from the nearest."}}, "hops": [{"from": "A", "to": "A", "in which": "the guest moves 3.08 Å", "top, eV": 0.56}]}, "run_times": ["r²SCAN relaxation of the perfect supercell, in our DFT code (128 atoms): 80 s on 16 vCPUs (AMD EPYC).", "r²SCAN single points at the full cutoff, on the fine mesh with a search for lower electronic states, and on the coarse mesh, in our DFT code (128 atoms): 468 s on 32 vCPUs (AMD EPYC).", "single points in PBEsol, RPBE, optB86b-vdW, in our DFT code (128 atoms): 204 s on 8 vCPUs (AMD EPYC).", "relaxations of a reference crystal or molecule in each functional, in our DFT code, 10 runs (1 to 8 atoms): 4 to 43 s each on 8 vCPUs (AMD EPYC, Intel Xeon).", "a search for forms and paths with the learned potential PET-OMat-S 1.0, which only proposes structures (129 atoms): 929 s on 8 vCPUs (Intel Xeon).", "a stretch of the search for the lowest path, which is many r²SCAN relaxations and elastic bands, in our DFT code (129 atoms): 792 s on one H100.", "r²SCAN single points at the full cutoff, on the fine mesh with a search for lower electronic states, and on the coarse mesh, in our DFT code, 3 runs (129 atoms): 32 to 37 s each on one H100.", "single points in PBEsol, RPBE, optB86b-vdW, in our DFT code (129 atoms): 23 s on one H100."]}